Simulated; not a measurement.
{"series": "Single impacts of H on bare amorphous InGaZnO₄, along the normal, aimed at a point 0.1 Å from the highest In atom", "what_changes": "the impact's energy", "about": "These values are gathered from the members' own records, and the series may have further members that aren't given here. A pair of members is compared in the methods that have both. The methods disagree on it if two put it in opposite orders, each by more than any stated margin, and it's otherwise too close to tell if one is within that margin. Signs are counted likewise. A percentage is null where the mean size is within the margin. Agreement between methods doesn't show that they're right.", "quantities": [{"quantity": "the share of its energy that the projectile takes away, in %", "methods_and_checks": ["Each value is from one trajectory of a neutral atom into a slab at rest, by Born–Oppenheimer dynamics in VASP in the functional that is named. It hasn't been checked against measurements. The periodic cells are small, which can change what leaves and the damage. Such cells were tested against much larger ones with Ar, on a learned potential. Where either cell lost an atom off its top, both lost as many in about 70%. The counts of broken bonds differed by 28% of their mean. Bonds are judged by distance."], "members": [{"member": "5 eV", "note": "In r²SCAN: The H is reflected, and keeps 4.70 eV (93.9% of its energy). Nothing else leaves within 79 fs. No bond is left broken or new.", "r²SCAN": 93.9}, {"member": "25 eV", "note": "In r²SCAN: The H is reflected, and keeps 24.13 eV (96.5% of its energy). Nothing else leaves within 70 fs. No bond is left broken or new. Its own record lists a doubt.", "r²SCAN": 96.5}]}, {"quantity": "the projectile's greatest depth beneath the host's highest atom, in Å", "methods_and_checks": ["Each value is from one trajectory of a neutral atom into a slab at rest, by Born–Oppenheimer dynamics in VASP in the functional that is named. It hasn't been checked against measurements."], "members": [{"member": "5 eV", "r²SCAN": 0.01}, {"member": "25 eV", "note": "Its own record lists a doubt.", "r²SCAN": 0.37}]}, {"quantity": "the greatest kinetic energy of any of the slab's atoms, in eV", "methods_and_checks": ["Each value is from one trajectory of a neutral atom into a slab at rest, by Born–Oppenheimer dynamics in VASP in the functional that is named. It hasn't been checked against measurements."], "members": [{"member": "5 eV", "r²SCAN": 0.17}, {"member": "25 eV", "note": "Its own record lists a doubt.", "r²SCAN": 0.84}]}, {"quantity": "the potential energy at the step with the greatest force on the projectile, in eV", "methods_and_checks": ["Single points in VASP on structures from one r²SCAN trajectory for each member, counted from the slab at rest and the projectile far away. All the methods share those structures, and what an impact leaves is partly chance, so their agreement doesn't make a jump between members a trend. No such energy has been checked against a measurement."], "members": [{"member": "5 eV", "r²SCAN": 4.92, "r²SCAN+rVV10": 4.89, "PBEsol": 4.63, "RPBE": 5.11}, {"member": "25 eV", "note": "Its own record lists a doubt.", "r²SCAN": 24.65, "r²SCAN+rVV10": 24.61, "PBEsol": 24.16, "RPBE": 24.79}], "agreement": {"margin": 0.2, "all methods": {"on_each_member's_sign": {"agree": 2, "disagree": 0}, "on_each_pair's_order": {"agree": 1, "disagree": 0}}, "r²SCAN+rVV10 against r²SCAN": {"on_each_member's_sign": {"agree": 2, "disagree": 0}, "on_each_pair's_order": {"agree": 1, "disagree": 0}, "mean_difference": -0.035, "mean_absolute_difference_as_percent_of_the_mean_size": 0.2, "mean_absolute_difference_in_changes_between_members_as_percent_of_their_mean_size": 0.1}, "PBEsol against r²SCAN": {"on_each_member's_sign": {"agree": 2, "disagree": 0}, "on_each_pair's_order": {"agree": 1, "disagree": 0}, "mean_difference": -0.39, "mean_absolute_difference_as_percent_of_the_mean_size": 2.6, "mean_absolute_difference_in_changes_between_members_as_percent_of_their_mean_size": 1.0}, "RPBE against r²SCAN": {"on_each_member's_sign": {"agree": 2, "disagree": 0}, "on_each_pair's_order": {"agree": 1, "disagree": 0}, "mean_difference": 0.165, "mean_absolute_difference_as_percent_of_the_mean_size": 1.1, "mean_absolute_difference_in_changes_between_members_as_percent_of_their_mean_size": 0.3}}}]}